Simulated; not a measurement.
{"material": "P4₂/mmc PtS(101) on P2₁/m HfS₃(001)", "family": "junctions of semiconductors and insulators", "design": {"substrate": "HfS3", "film": "PtS", "fit": 1}, "method": "One abrupt interface between two stoichiometric slabs in vacuum, at 0 K, with the film strained to the substrate. Indices are on the axes of each space group's standard setting. Each crystal was relaxed beforehand in r²SCAN+rVV10 in VASP. The learned potential PET-MAD ranked its faces and endings, and with D3 chose the arrangement, and but for magnetic metals and some other magnets set the film's thinning and inner displacements and each slab's far face, which DFT holds as they are. r²SCAN+rVV10 in our DFT code (PAW, 480 eV, dipole correction) relaxed up to 6 Å on each side of the interface, and the same atoms of each slab alone, for up to three pairs of endings. The values are those of the pair with the highest work of separation less the cost of its two cuts, which is the potential's less what the bare slabs gain in DFT. Band edges are those of the unstrained bulk crystals in HSE06, plus any spin–orbit shift from r²SCAN in VASP, lined up by the atoms' potentials in each slab's middle, and followed to the interface along any field there.", "check_against_measurements": {"summary": "The valence offsets were compared with published measurements on 103 pairs, whatever face was measured, and the conduction offsets on 40, many of them derived from measured gaps. They were 0.91 and 0.93 eV off (root mean square). Half of the valence offsets were within 0.38 eV, but 19 missed by over 1 eV, and the worst by 3.9 eV. Sorted afterwards, those with a face that is said to be made neutral by a partly filled plane, or with a warning of a field, did no better than predicting no change, and those with a gap of over 6 eV were about 1.2 eV off. The work and the dipole are unchecked. About a fifth of the library was added after this comparison: most of its magnets, ordered alloys and semimetals, every crystal of over 24 atoms, and those with Pr, Nd or a noble gas.", "properties": {"valence offset": {"bar": "missed, with a mean error in a change of 0.92 eV, against a bar of 0.35 and 1.76 for predicting no change", "least_change_taken_as_resolved": "0.95 eV"}, "conduction offset": {"bar": "missed, with a mean error in a change of 0.70 eV, against a bar of 0.35 and 1.42 for predicting no change", "least_change_taken_as_resolved": "0.95 eV"}}}, "warnings": ["Nothing tests how far the two crystals would react in time, or whether this interface could be grown. Other faces, endings or oxygen contents can give very different values."], "substrate": {"formula": "HfS3", "space_group": "P2_1/m", "lattice_lengths_A": [5.096, 3.591, 8.996], "face": "(001)", "cells_in_the_ending": 1, "outer_planes_before_relaxing": "S₂, Hf at 1.6 Å, S at 2.5 Å", "on_the_relaxed_bare_face": "each element's outermost atom lies at a depth of 0.0 Å for S and 1.6 Å for Hf", "hse06_gap_eV": 1.94, "r2scan_rvv10_gap_without_spin_orbit_coupling_eV": 1.41, "spin_orbit_coupling_included": true, "bare_ionisation_energy_eV": 6.55, "bare_electron_affinity_eV": 4.61}, "film": {"formula": "PtS", "space_group": "P4_2/mmc", "lattice_lengths_A": [3.476, 3.476, 6.121], "face": "(101)", "cells_in_the_ending": 1, "outer_planes_before_relaxing": "S, Pt₂ at 0.8 Å, S at 1.5 Å", "on_the_relaxed_bare_face": "each element's outermost atom lies at a depth of 0.0 Å for S and 0.7 Å for Pt", "note": "The lattice lengths are the unstrained crystal's, and the bare levels the strained film's.", "hse06_gap_eV": 1.57, "r2scan_rvv10_gap_without_spin_orbit_coupling_eV": 0.8, "spin_orbit_coupling_included": true, "bare_ionisation_energy_eV": 6.01, "bare_electron_affinity_eV": 4.44}, "fit": "3 cells of PtS(101) on 4 of HfS₃(001), with [10-1] along [010], in 73.2 Å² and 192 atoms; the film is strained by +2.0% and −2.3% in the plane and −0.5% along its normal", "values": {"valence_offset_eV": 1.41, "conduction_offset_eV": 1.04, "work_of_separation_J_per_m2": 0.34, "shortest_distance_across_A": 2.54, "interface_dipole_eV": 0.87, "alignment": "staggered (type II), with the lower conduction edge in HfS₃ and the higher valence edge in PtS"}, "standard_errors": {}, "definitions": {"valence_offset_eV": "The film's valence edge less the substrate's.", "conduction_offset_eV": "The film's conduction edge less the substrate's.", "work_of_separation_J_per_m2": "The energy to part the interface into two relaxed slabs, with the film still strained.", "shortest_distance_across_A": "The shortest distance between an atom of the substrate and one of the film.", "interface_dipole_eV": "How far joining raises the film's levels against the substrate's, from where a common vacuum level puts them."}, "search": ["the learned potential PET-MAD, with D3's dispersion, relaxed 32 placings, and has a work of separation of 0.56 J/m² for this one", "HfS₃ ends, before relaxing and in one cell of its face, in S₂, Hf at 1.6 Å, S at 2.5 Å", "PtS ends, before relaxing and in one cell of its face, in S, Pt₂ at 0.8 Å, S at 1.5 Å"], "other_endings": [], "bonding": "shortest distance across 2.54 Å (Pt–S, the film's atom first); contacts within 1.17 times their covalent radii and 0.7 Å of both atoms' shortest: Pt–S 1.4 per nm² at 2.54 Å", "structure": {"cell_A": [[7.182, 0.0, 0.0], [0.0, 10.191, 0.0], [0.0, 0.0, 61.44]], "symbols": "S S Hf S S Hf S S S S Hf S S Hf S S S S Hf S S Hf S S S S Hf S S Hf S S S S Hf S S Hf S S S S Hf S S Hf S S S S Hf S S Hf S S S S Hf S S Hf S S S S Hf S S Hf S S S S Hf S S Hf S S S S Hf S S Hf S S S S Hf S S Hf S S S Pt Pt S S Pt Pt S S Pt Pt S S Pt Pt S S Pt Pt S S Pt Pt S S Pt Pt S S Pt Pt S S Pt Pt S S Pt Pt S S Pt Pt S S Pt Pt S S Pt Pt S S Pt Pt S S Pt Pt S S Pt Pt S S Pt Pt S S Pt Pt S S Pt Pt S S Pt Pt S S Pt Pt S S Pt Pt S S Pt Pt S S Pt Pt S", "substrate_atoms": 96, "positions_from_the_learned_potential_A": [[0.9, 4.94, 6.62], [0.89, 1.92, 6.63], [2.69, 0.88, 8.17], [2.69, 3.43, 9.08], [0.9, 0.87, 10.02], [0.9, 3.42, 10.92], [2.69, 2.38, 12.47], [2.69, 4.45, 12.48], [0.9, 1.02, 15.52], [0.9, 3.1, 15.54], [2.69, 2.05, 17.08], [2.69, 4.6, 17.99], [0.9, 2.05, 18.94], [0.9, 4.6, 19.84], [2.69, 3.56, 21.38], [2.69, 0.54, 21.4], [0.9, 2.2, 24.44], [0.9, 4.28, 24.46], [2.69, 3.23, 26.0], [2.7, 0.68, 26.87], [0.86, 3.24, 27.9], [0.95, 0.7, 28.72], [2.74, 4.72, 30.16], [2.72, 1.75, 30.16], [0.9, 10.03, 6.62], [0.89, 7.01, 6.63], [2.69, 5.97, 8.17], [2.69, 8.52, 9.08], [0.9, 5.97, 10.02], [0.9, 8.52, 10.92], [2.69, 7.48, 12.47], [2.69, 9.55, 12.48], [0.9, 6.12, 15.52], [0.9, 8.19, 15.54], [2.69, 7.15, 17.08], [2.69, 9.7, 17.99], [0.9, 7.15, 18.94], [0.9, 9.7, 19.84], [2.69, 8.65, 21.38], [2.69, 5.63, 21.4], [0.9, 7.3, 24.44], [0.9, 9.37, 24.46], [2.69, 8.33, 26.0], [2.65, 5.77, 26.91], [0.9, 8.32, 27.87], [0.88, 5.78, 28.81], [2.79, 9.87, 30.24], [2.72, 6.79, 30.23], [4.49, 4.94, 6.62], [4.48, 1.92, 6.63], [6.28, 0.88, 8.17], [6.28, 3.43, 9.08], [4.49, 0.87, 10.02], [4.49, 3.42, 10.92], [6.28, 2.38, 12.47], [6.28, 4.45, 12.48], [4.49, 1.02, 15.52], [4.49, 3.1, 15.54], [6.28, 2.05, 17.08], [6.28, 4.6, 17.99], [4.49, 2.05, 18.94], [4.49, 4.6, 19.84], [6.28, 3.56, 21.38], [6.28, 0.54, 21.4], [4.49, 2.2, 24.44], [4.49, 4.28, 24.46], [6.28, 3.23, 26.0], [6.32, 0.7, 26.89], [4.52, 3.23, 27.86], [4.51, 0.69, 28.71], [6.13, 4.76, 30.54], [6.06, 1.53, 30.7], [4.49, 10.03, 6.62], [4.48, 7.01, 6.63], [6.28, 5.97, 8.17], [6.28, 8.52, 9.08], [4.49, 5.97, 10.02], [4.49, 8.52, 10.92], [6.28, 7.48, 12.47], [6.28, 9.55, 12.48], [4.49, 6.12, 15.52], [4.49, 8.19, 15.54], [6.28, 7.15, 17.08], [6.28, 9.7, 17.99], [4.49, 7.15, 18.94], [4.49, 9.7, 19.84], [6.28, 8.65, 21.38], [6.28, 5.63, 21.4], [4.49, 7.3, 24.44], [4.49, 9.37, 24.46], [6.28, 8.33, 26.0], [6.32, 5.78, 26.93], [4.49, 8.33, 27.84], [4.48, 5.79, 28.71], [6.37, 9.75, 30.12], [6.19, 6.85, 30.46], [6.18, 4.48, 54.82], [4.82, 6.17, 54.05], [1.11, 4.47, 54.04], [3.38, 4.48, 53.41], [0.69, 4.47, 51.83], [6.48, 6.17, 51.14], [2.9, 4.47, 51.14], [5.09, 4.47, 50.4], [2.43, 4.46, 48.87], [1.04, 6.16, 48.13], [4.63, 4.46, 48.14], [6.84, 4.46, 47.4], [4.18, 4.46, 45.86], [2.8, 6.16, 45.13], [6.39, 4.46, 45.13], [1.41, 4.46, 44.4], [5.93, 4.46, 42.86], [4.55, 6.16, 42.12], [0.96, 4.46, 42.12], [3.16, 4.46, 41.39], [0.5, 4.46, 39.85], [6.3, 6.16, 39.12], [2.71, 4.46, 39.12], [4.91, 4.46, 38.38], [2.24, 4.47, 36.85], [0.86, 6.17, 36.06], [4.46, 4.47, 36.12], [6.64, 4.46, 35.34], [3.98, 4.48, 33.87], [2.52, 6.18, 33.39], [6.2, 4.49, 33.08], [1.21, 4.46, 32.61], [6.18, 7.87, 54.82], [4.82, 9.57, 54.05], [1.11, 7.87, 54.04], [3.38, 7.87, 53.41], [0.69, 7.86, 51.83], [6.48, 9.56, 51.14], [2.9, 7.86, 51.14], [5.09, 7.86, 50.4], [2.43, 7.86, 48.87], [1.04, 9.55, 48.13], [4.63, 7.86, 48.14], [6.84, 7.86, 47.4], [4.18, 7.86, 45.86], [2.8, 9.55, 45.13], [6.39, 7.86, 45.13], [1.41, 7.86, 44.4], [5.93, 7.86, 42.86], [4.55, 9.55, 42.12], [0.96, 7.86, 42.12], [3.16, 7.86, 41.39], [0.5, 7.86, 39.85], [6.3, 9.55, 39.12], [2.71, 7.86, 39.12], [4.91, 7.86, 38.38], [2.25, 7.86, 36.84], [0.87, 9.56, 36.05], [4.46, 7.87, 36.11], [6.64, 7.87, 35.33], [3.99, 7.85, 33.86], [2.53, 9.57, 33.39], [6.21, 7.7, 33.1], [1.2, 7.88, 32.59], [6.18, 1.08, 54.82], [4.82, 2.78, 54.05], [1.11, 1.08, 54.04], [3.38, 1.08, 53.41], [0.69, 1.07, 51.83], [6.48, 2.77, 51.14], [2.9, 1.07, 51.14], [5.09, 1.07, 50.4], [2.43, 1.06, 48.87], [1.04, 2.76, 48.13], [4.63, 1.07, 48.14], [6.84, 1.06, 47.4], [4.18, 1.06, 45.86], [2.8, 2.76, 45.13], [6.39, 1.07, 45.13], [1.41, 1.06, 44.4], [5.93, 1.06, 42.86], [4.55, 2.76, 42.12], [0.96, 1.07, 42.12], [3.16, 1.06, 41.39], [0.5, 1.06, 39.85], [6.3, 2.76, 39.12], [2.71, 1.07, 39.12], [4.91, 1.06, 38.38], [2.23, 1.07, 36.85], [0.85, 2.77, 36.09], [4.45, 1.07, 36.13], [6.63, 1.07, 35.37], [3.98, 1.09, 33.89], [2.53, 2.78, 33.4], [6.19, 1.21, 33.13], [1.2, 1.08, 32.67]], "relaxed_positions_A": [[0.9, 4.94, 6.62], [0.89, 1.92, 6.63], [2.69, 0.88, 8.17], [2.69, 3.43, 9.08], [0.9, 0.87, 10.02], [0.9, 3.42, 10.92], [2.69, 2.38, 12.47], [2.69, 4.45, 12.48], [0.9, 1.02, 15.52], [0.9, 3.1, 15.54], [2.69, 2.05, 17.08], [2.69, 4.6, 17.99], [0.9, 2.05, 18.94], [0.9, 4.6, 19.84], [2.69, 3.56, 21.38], [2.69, 0.54, 21.4], [0.9, 2.2, 24.44], [0.9, 4.28, 24.46], [2.69, 3.23, 26.0], [2.7, 0.67, 26.87], [0.87, 3.22, 27.89], [0.96, 0.69, 28.73], [2.74, 4.69, 30.2], [2.69, 1.74, 30.2], [0.9, 10.03, 6.62], [0.89, 7.01, 6.63], [2.69, 5.97, 8.17], [2.69, 8.52, 9.08], [0.9, 5.97, 10.02], [0.9, 8.52, 10.92], [2.69, 7.48, 12.47], [2.69, 9.55, 12.48], [0.9, 6.12, 15.52], [0.9, 8.19, 15.54], [2.69, 7.15, 17.08], [2.69, 9.7, 17.99], [0.9, 7.15, 18.94], [0.9, 9.7, 19.84], [2.69, 8.65, 21.38], [2.69, 5.63, 21.4], [0.9, 7.3, 24.44], [0.9, 9.37, 24.46], [2.69, 8.33, 26.0], [2.66, 5.77, 26.89], [0.9, 8.32, 27.86], [0.9, 5.76, 28.8], [2.76, 9.85, 30.26], [2.71, 6.78, 30.27], [4.49, 4.94, 6.62], [4.48, 1.92, 6.63], [6.28, 0.88, 8.17], [6.28, 3.43, 9.08], [4.49, 0.87, 10.02], [4.49, 3.42, 10.92], [6.28, 2.38, 12.47], [6.28, 4.45, 12.48], [4.49, 1.02, 15.52], [4.49, 3.1, 15.54], [6.28, 2.05, 17.08], [6.28, 4.6, 17.99], [4.49, 2.05, 18.94], [4.49, 4.6, 19.84], [6.28, 3.56, 21.38], [6.28, 0.54, 21.4], [4.49, 2.2, 24.44], [4.49, 4.28, 24.46], [6.28, 3.23, 26.0], [6.3, 0.7, 26.9], [4.51, 3.22, 27.86], [4.49, 0.68, 28.74], [6.17, 4.73, 30.44], [6.02, 1.54, 30.74], [4.49, 10.03, 6.62], [4.48, 7.01, 6.63], [6.28, 5.97, 8.17], [6.28, 8.52, 9.08], [4.49, 5.97, 10.02], [4.49, 8.52, 10.92], [6.28, 7.48, 12.47], [6.28, 9.55, 12.48], [4.49, 6.12, 15.52], [4.49, 8.19, 15.54], [6.28, 7.15, 17.08], [6.28, 9.7, 17.99], [4.49, 7.15, 18.94], [4.49, 9.7, 19.84], [6.28, 8.65, 21.38], [6.28, 5.63, 21.4], [4.49, 7.3, 24.44], [4.49, 9.37, 24.46], [6.28, 8.33, 26.0], [6.3, 5.77, 26.91], [4.48, 8.32, 27.84], [4.47, 5.77, 28.72], [6.37, 9.76, 30.16], [6.24, 6.8, 30.34], [6.16, 4.53, 55.01], [4.8, 6.23, 54.23], [1.1, 4.53, 54.22], [3.37, 4.53, 53.59], [0.68, 4.52, 52.01], [6.46, 6.22, 51.32], [2.88, 4.52, 51.32], [5.08, 4.52, 50.58], [2.41, 4.52, 49.05], [1.03, 6.21, 48.32], [4.62, 4.52, 48.32], [6.82, 4.52, 47.58], [4.16, 4.52, 46.05], [2.78, 6.21, 45.31], [6.37, 4.52, 45.31], [1.39, 4.52, 44.58], [5.91, 4.52, 43.04], [4.53, 6.21, 42.3], [0.94, 4.52, 42.31], [3.15, 4.52, 41.57], [0.48, 4.52, 40.03], [6.28, 6.21, 39.3], [2.69, 4.52, 39.3], [4.9, 4.52, 38.57], [2.25, 4.52, 37.01], [0.88, 6.22, 36.21], [4.47, 4.53, 36.28], [6.64, 4.53, 35.52], [3.96, 4.55, 34.04], [2.48, 6.24, 33.55], [6.2, 4.54, 33.3], [1.18, 4.54, 32.76], [6.16, 7.93, 55.01], [4.8, 9.63, 54.23], [1.1, 7.93, 54.22], [3.37, 7.93, 53.59], [0.68, 7.92, 52.01], [6.46, 9.62, 51.32], [2.88, 7.92, 51.32], [5.08, 7.92, 50.58], [2.41, 7.91, 49.05], [1.03, 9.61, 48.32], [4.62, 7.92, 48.32], [6.82, 7.91, 47.58], [4.16, 7.91, 46.05], [2.78, 9.61, 45.31], [6.37, 7.92, 45.31], [1.39, 7.91, 44.58], [5.91, 7.91, 43.04], [4.53, 9.61, 42.3], [0.94, 7.92, 42.31], [3.15, 7.91, 41.57], [0.48, 7.91, 40.03], [6.28, 9.61, 39.3], [2.69, 7.92, 39.3], [4.9, 7.91, 38.57], [2.25, 7.92, 37.02], [0.89, 9.62, 36.2], [4.46, 7.92, 36.29], [6.65, 7.93, 35.57], [3.96, 7.93, 34.05], [2.48, 9.64, 33.57], [6.19, 7.87, 33.38], [1.15, 7.95, 32.77], [6.16, 1.13, 55.01], [4.8, 2.83, 54.23], [1.1, 1.13, 54.22], [3.37, 1.13, 53.59], [0.68, 1.13, 52.01], [6.46, 2.82, 51.32], [2.88, 1.12, 51.32], [5.08, 1.13, 50.58], [2.41, 1.12, 49.05], [1.03, 2.82, 48.32], [4.62, 1.12, 48.32], [6.82, 1.12, 47.58], [4.16, 1.12, 46.05], [2.78, 2.82, 45.31], [6.37, 1.12, 45.31], [1.39, 1.12, 44.58], [5.91, 1.12, 43.04], [4.53, 2.82, 42.3], [0.94, 1.12, 42.31], [3.15, 1.12, 41.57], [0.48, 1.12, 40.03], [6.28, 2.82, 39.3], [2.69, 1.12, 39.3], [4.9, 1.12, 38.57], [2.25, 1.13, 37.01], [0.88, 2.82, 36.2], [4.47, 1.13, 36.28], [6.64, 1.13, 35.5], [3.96, 1.16, 34.04], [2.49, 2.85, 33.56], [6.18, 1.26, 33.26], [1.19, 1.16, 32.77]], "largest_force_eV_per_A": 0.075}, "run_times": ["structure search with the learned potential PET-MAD and D3 (192 atoms): 363 s on 16 vCPUs (AMD EPYC).", "r²SCAN+rVV10 potentials and edges of a bulk crystal in our DFT code, 2 runs (4 to 8 atoms): 7 to 8 s each on 16 vCPUs (Intel Xeon).", "HSE06 band edges of a bulk crystal in our DFT code, 2 runs (4 to 8 atoms): 8 to 13 s each on 16 vCPUs (Intel Xeon).", "r²SCAN+rVV10 relaxation of a slab in our DFT code, 3 runs (96 to 192 atoms): 71 to 684 s each on 16 vCPUs (AMD EPYC).", "r²SCAN+rVV10 single point of a slab in our DFT code, 3 runs (96 to 192 atoms): 47 to 553 s each on 16 vCPUs (AMD EPYC, Intel Xeon)."]}